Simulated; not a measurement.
{"formula": "Rb2ZrF6", "space_group": "Cmcm", "property": "orbital make-up of the electronic states", "method": {"name": "r²SCAN, with Löwdin's projections of the states", "program": "our DFT code", "known_error": "In our tests on 61 crystals, our DFT code and VASP agreed within 0.05 eV on a centre and 1 point on a share nine times in ten, but another choice of orbitals often changes a share by 10 to 60% of itself, and typically moves a centre by 0.1 eV, or by 0.3 for an early metal's d and 0.7 for a metal's p."}, "notes": ["Our DFT code projects the states on free atoms' orbitals, made orthogonal by Löwdin's method, and our own script averages over energy, so counts and shares are approximate.", "A shell's centre is the mean energy of the middle 80% of its filled states, over all its element's atoms, and its marks are the means around their 10% and 90% points. Its count includes its share of the bonds, so a formally empty shell has one too.", "What a shell has below the lowest energy that is counted, as in the 2s bands of N, O and F, is left out, so its count can be short.", "Energies are from the valence-band top, and states are counted down to −12 eV, or −17 for Rb 4p. A shell may have gaps between its marks, so its centre is a mean and needn't be a level. Weight in a distant band can pull a mark far out, and the centre too.", "The shares of the highest filled and the lowest empty state are means over any states that are degenerate with them. Those within 0.3 eV can differ, since a flatter band nearby can outweigh that state.", "The rest of the states lies in shells that aren't named, such as most elements' outer s, or in no orbital, as between the atoms. Most metals' empty p shells aren't projected on, so their neighbours' counts and shares take in part of that weight.", "These states are calculated without spin–orbit coupling, which would split Rb 4p.", "The remaining notes are on the crystal's structure and ground state.", "The gap of a halide in r²SCAN is typically 25 to 35% too narrow, by our tests."], "structure": {"cell": {"a": 6.787, "b": 11.958, "c": 7.006}, "sites": [["Rb", "8f", 0, 0.1556, 0.0007], ["Zr", "4c", 0, 0.451, 0.25], ["F", "8f", 0, 0.4042, 0.5452], ["F", "8g", 0.1833, 0.3097, 0.25], ["F", "8g", 0.2164, 0.0092, 0.25]], "relaxed_in": "r²SCAN", "starting_structure": "a guess, made by putting other elements into another crystal's structure, and relaxing or resizing it with learned potentials"}, "values": {"filled_shells": {"Rb 4p": {"electrons_per_atom": 6.0, "centre_eV": -6.91, "lower_mark_eV": -7.3, "upper_mark_eV": -6.3}, "Zr 4d": {"electrons_per_atom": 1.5, "centre_eV": -2.88, "lower_mark_eV": -3.7, "upper_mark_eV": -1.6}, "F 2p": {"electrons_per_atom": 5.6, "centre_eV": -1.57, "lower_mark_eV": -3.1, "upper_mark_eV": -0.4}}, "shares_within_0.3_eV_of_the_valence_band_top_percent": {"F 2p": 99, "the rest": 1}, "shares_within_0.3_eV_of_the_conduction_band_bottom_percent": {"Zr 4d": 83, "F 2p": 14, "the rest": 3}, "shares_of_the_highest_filled_state_percent": {"F 2p": 98, "the rest": 2}, "shares_of_the_lowest_empty_state_percent": {"Zr 4d": 88, "F 2p": 10, "the rest": 2}}, "ground_state": {"method": "r²SCAN", "program": "our DFT code", "energy_above_hull_meV_per_atom": 0, "magnetic_order": "none"}, "notes_on_the_results": {"notes": ["The highest energy at which Rb 4p holds most of the states is −6.33 eV, and the next band begins 2.50 eV above that."]}, "run_times": {"this_property": ["Our DFT code, r²SCAN single point with density of states (18 atoms, 100 k-points, 800-point k-mesh for the density of states): 33 s on 16 vCPUs (Intel Xeon)."]}}